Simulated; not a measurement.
{"series": "Single impacts of Ar at 25 eV on bare W(110), after adding 7.1 Cl per nm², along the normal", "what_changes": "the aim", "about": "These values are gathered from the members' own records, and the series may have further members that aren't given here. A pair of members is compared in the methods that have both. The methods disagree on it if two put it in opposite orders, each by more than any stated margin, and it's otherwise too close to tell if one is within that margin. Signs are counted likewise. A percentage is null where the mean size is within the margin. Agreement between methods doesn't show that they're right.", "quantities": [{"quantity": "the share of its energy that the projectile takes away, in %", "methods_and_checks": ["Each value is from one trajectory of a neutral atom into a slab at rest, by Born–Oppenheimer dynamics in VASP in the functional that is named. It hasn't been checked against measurements. The periodic cells are small, which can change what leaves and the damage. Such cells were tested against much larger ones with Ar, on a learned potential. Where either cell lost an atom off its top, both lost as many in about 70%. The counts of broken bonds differed by 28% of their mean. Bonds are judged by distance."], "members": [{"member": "a point 0.1 Å from the highest atom, which is Cl", "note": "In r²SCAN: The Ar is reflected, and keeps 1.68 eV (6.7% of its energy). Nothing else leaves within 459 fs. Once relaxed, atoms of the slab that have moved by over 1 Å: 3 Cl (the deepest began 1.9 Å above the host's top). The furthest move is 3.01 Å. Bonds between its remaining atoms that are broken: 7 W–Cl. New ones: 3 W–Cl (2.33 to 2.47 Å). That is only a rearrangement, within 0.2 eV of the untouched slab's energy.", "r²SCAN": 6.7}, {"member": "point 1 of an evenly scattered sequence", "note": "In r²SCAN: The Ar is reflected, and keeps 6.21 eV (24.8% of its energy). Nothing else leaves within 253 fs. Once relaxed, atoms of the slab that have moved by over 1 Å: 6 Cl (the deepest began 1.9 Å above the host's top). The furthest move is 2.32 Å. Bonds between its remaining atoms that are broken: 8 W–Cl. New ones: 7 W–Cl (2.46 to 2.74 Å).", "r²SCAN": 24.8}]}, {"quantity": "the projectile's greatest depth beneath the host's highest atom, in Å", "methods_and_checks": ["Each value is from one trajectory of a neutral atom into a slab at rest, by Born–Oppenheimer dynamics in VASP in the functional that is named. It hasn't been checked against measurements."], "members": [{"member": "a point 0.1 Å from the highest atom, which is Cl", "r²SCAN": -3.0}, {"member": "point 1 of an evenly scattered sequence", "r²SCAN": -1.4}]}, {"quantity": "the greatest kinetic energy of any of the slab's atoms, in eV", "methods_and_checks": ["Each value is from one trajectory of a neutral atom into a slab at rest, by Born–Oppenheimer dynamics in VASP in the functional that is named. It hasn't been checked against measurements."], "members": [{"member": "a point 0.1 Å from the highest atom, which is Cl", "r²SCAN": 13.82}, {"member": "point 1 of an evenly scattered sequence", "r²SCAN": 5.05}]}, {"quantity": "the potential energy at the step with the greatest force on the projectile, in eV", "methods_and_checks": ["Single points in VASP on structures from one r²SCAN trajectory for each member, counted from the slab at rest and the projectile far away. All the methods share those structures, and what an impact leaves is partly chance, so their agreement doesn't make a jump between members a trend. No such energy has been checked against a measurement."], "members": [{"member": "a point 0.1 Å from the highest atom, which is Cl", "r²SCAN": 12.53, "r²SCAN+rVV10": 12.37, "PBEsol": 11.7, "RPBE": 12.68}, {"member": "point 1 of an evenly scattered sequence", "r²SCAN": 12.19, "r²SCAN+rVV10": 11.93, "PBEsol": 11.07, "RPBE": 13.11}], "agreement": {"margin": 0.2, "all methods": {"on_each_member's_sign": {"agree": 2, "disagree": 0}, "on_each_pair's_order": {"agree": 0, "disagree": 1}}, "r²SCAN+rVV10 against r²SCAN": {"on_each_member's_sign": {"agree": 2, "disagree": 0}, "on_each_pair's_order": {"agree": 1, "disagree": 0}, "mean_difference": -0.21, "mean_absolute_difference_as_percent_of_the_mean_size": 1.7, "mean_absolute_difference_in_changes_between_members_as_percent_of_their_mean_size": 29.4}, "PBEsol against r²SCAN": {"on_each_member's_sign": {"agree": 2, "disagree": 0}, "on_each_pair's_order": {"agree": 1, "disagree": 0}, "mean_difference": -0.975, "mean_absolute_difference_as_percent_of_the_mean_size": 7.9, "mean_absolute_difference_in_changes_between_members_as_percent_of_their_mean_size": 85.3}, "RPBE against r²SCAN": {"on_each_member's_sign": {"agree": 2, "disagree": 0}, "on_each_pair's_order": {"agree": 0, "disagree": 1}, "mean_difference": 0.535, "mean_absolute_difference_as_percent_of_the_mean_size": 4.3, "mean_absolute_difference_in_changes_between_members_as_percent_of_their_mean_size": 226.5}}}, {"quantity": "the lasting energy of the relaxed slab and of all that left it, in eV", "methods_and_checks": ["Single points in VASP on structures from one r²SCAN trajectory for each member, counted from the slab at rest and the projectile far away. All the methods share those structures, and what an impact leaves is partly chance, so their agreement doesn't make a jump between members a trend. No such energy has been checked against a measurement. The periodic cells are small, which can change what leaves and the damage. Such cells were tested against much larger ones with Ar, on a learned potential. Where either cell lost an atom off its top, both lost as many in about 70%. The counts of broken bonds differed by 28% of their mean. Bonds are judged by distance."], "members": [{"member": "a point 0.1 Å from the highest atom, which is Cl", "note": "One k-point couples the damage to its periodic images, so each method's value includes +0.14 eV, by which a shifted 2×2 mesh changes r²SCAN's on the same structures.", "r²SCAN": 0.07, "r²SCAN+rVV10": 0.11, "PBEsol": 0.13, "RPBE": 0.03}, {"member": "point 1 of an evenly scattered sequence", "note": "One k-point couples the damage to its periodic images, so each method's value includes +0.23 eV, by which a shifted 2×2 mesh changes r²SCAN's on the same structures.", "r²SCAN": 1.68, "r²SCAN+rVV10": 1.66, "PBEsol": 1.59, "RPBE": 1.8}], "agreement": {"margin": 0.3, "all methods": {"on_each_member's_sign": {"agree": 1, "disagree": 0, "too_close_to_tell": 1}, "on_each_pair's_order": {"agree": 1, "disagree": 0}}, "r²SCAN+rVV10 against r²SCAN": {"on_each_member's_sign": {"agree": 1, "disagree": 0, "too_close_to_tell": 1}, "on_each_pair's_order": {"agree": 1, "disagree": 0}, "mean_difference": 0.01, "mean_absolute_difference_as_percent_of_the_mean_size": 3.4, "mean_absolute_difference_in_changes_between_members_as_percent_of_their_mean_size": 3.7}, "PBEsol against r²SCAN": {"on_each_member's_sign": {"agree": 1, "disagree": 0, "too_close_to_tell": 1}, "on_each_pair's_order": {"agree": 1, "disagree": 0}, "mean_difference": -0.015, "mean_absolute_difference_as_percent_of_the_mean_size": 8.6, "mean_absolute_difference_in_changes_between_members_as_percent_of_their_mean_size": 9.3}, "RPBE against r²SCAN": {"on_each_member's_sign": {"agree": 1, "disagree": 0, "too_close_to_tell": 1}, "on_each_pair's_order": {"agree": 1, "disagree": 0}, "mean_difference": 0.04, "mean_absolute_difference_as_percent_of_the_mean_size": 9.1, "mean_absolute_difference_in_changes_between_members_as_percent_of_their_mean_size": 9.9}}}]}